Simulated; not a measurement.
{"formula": "La6TcI10", "space_group": "P-1", "property": "magnetic ground state among collinear orders", "method": {"name": "r²SCAN+rVV10", "program": "dft", "known_error": "On insulators without a U in our tests, it told rightly whether a magnet has a net moment or is an antiferromagnet in 124 of 135, missed measured ordered moments by 0.4 μB on average, and gave an order to 9 of 22 that really have none. Its competing phases and elements may have used any of our builds. Put on one zero, their energies agreed within 0.13 meV per atom in nine of ten, but about one magnetic run in fifty ended in another state."}, "notes": ["The moments are spins alone, and a site's is that within a sphere whose radius is about 0.4 of its atom's shortest bond.", "A label such as La1 counts that element's sites, in the structure's order.", "The values with spin–orbit coupling rest on a further run, with no atom moved and the spins started along c. All the others leave it out."], "caution": "Some of these results are doubtful; see the notes after them.", "values": {"magnetic_order": "antiferromagnetic", "kind_of_order_is_decided_in_this_method": true, "net_moment_μB_per_formula_unit": 0.0, "site_moments_μB": {"La1": [0.14, -0.14], "La2": [0.15, -0.15], "La3": [0.15, -0.15], "Tc": [0.25, -0.25]}, "with_spin_orbit": {"sizes_of_spin_moments_μB": {"La": 0.14, "Tc": 0.24}}, "without_it_on_the_same_k_points": {"sizes_of_spin_moments_μB": {"La": 0.14, "Tc": 0.25}}, "list_of_orders": [{"order": "the ground state's order (spins opposed in all of the La2–Tc pairs at 2.83 Å, none of the La3–La3 pairs at 4.87 Å, all of the La2–La2 pairs at 4.91 Å, all of the La2–La3 pairs at 6.64 Å and none of the La3–La3 pairs at 7.60 Å)", "energy_meV_per_magnetic_atom": -2.0}, {"order": "spins opposed in all of the La2–Tc pairs at 2.83 Å, all of the La3–La3 pairs at 4.87 Å, all of the La2–La2 pairs at 4.91 Å, all of the La2–La3 pairs at 6.64 Å and all of the La3–La3 pairs at 7.60 Å (0.1 μB on La)", "energy_meV_per_magnetic_atom": -2.0}, {"order": "spins opposed in all of the La2–Tc pairs at 2.83 Å, all of the La3–La3 pairs at 4.87 Å, all of the La2–La2 pairs at 4.91 Å, all of the La2–La3 pairs at 6.64 Å and none of the La3–La3 pairs at 7.60 Å (0.1 μB on La)", "energy_meV_per_magnetic_atom": -1.3}, {"order": "spins opposed in all of the La2–Tc pairs at 2.83 Å, none of the La3–La3 pairs at 4.87 Å, none of the La2–La2 pairs at 4.91 Å, none of the La2–La3 pairs at 6.64 Å and none of the La3–La3 pairs at 7.60 Å", "energy_meV_per_magnetic_atom": 0}]}, "structure": {"cell": {"a": 8.004, "b": 9.991, "c": 10.017, "alpha": 108.56, "beta": 106.17, "gamma": 97.52}, "sites": [["La", "2i", 0.0231, 0.9086, 0.7053], ["La", "2i", 0.1145, 0.7537, 0.037], ["La", "2i", 0.3617, 0.1741, 0.1348], ["Tc", "1a", 0, 0, 0], ["I", "2i", 0.0904, 0.8146, 0.3691], ["I", "2i", 0.1967, 0.6346, 0.7248], ["I", "2i", 0.277, 0.4665, 0.0885], ["I", "2i", 0.3764, 0.2794, 0.4719], ["I", "2i", 0.4491, 0.0924, 0.8125]], "relaxed_in": "r²SCAN+rVV10", "starting_structure": "a guess, made by putting other elements into another crystal's structure, and relaxing or resizing it with learned potentials"}, "ground_state": {"method": "r²SCAN+rVV10", "program": "dft", "energy_above_hull_meV_per_atom": 4}, "notes_on_the_results": {"notes": ["By their coarse meshes of k-points, the list's energies can be several meV off.", "The crystal's relaxation began in space group P1 with 17 atoms in the primitive cell, and ended within 0.03 Å of the higher symmetry of space group P-1.", "Spins are opposed in all of the La2–Tc pairs at 2.83 Å and in all of the La1–Tc pairs at 2.87 Å. The pairs that I bridges at over 140° are La–I–La at 6.64 Å (170 to 172°), 2/3 opposed.", "This is the lowest state found from 36 collinear starts. The list's distances and energies, per La or Tc atom, are from rougher runs with fewer k-points, on the structure relaxed from parallel spins. With the two compared states relaxed and with the full k-points, this state lies 2.1 meV per La or Tc atom below the state that parallel spins led to. Some spins of a parallel start turned over by themselves, so there is no relaxed parallel state to compare with. The list leaves out further states, from −1.2 up.", "Where a spin is spread over several atoms, as here, the gap in r²SCAN+rVV10 was typically about half of HSE06's in our tests."]}}